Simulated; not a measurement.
{"title": "Diffusion of S through TiSi, as an interstitial", "series": ["Light impurities in TiSi, between the sites", "S in silicides, between the sites"], "method": "Plane-wave PAW DFT in VASP 6.6.1, in a neutral periodic cell of the ideal crystal, of fixed size, with no spin–orbit coupling. The supercells have no spin, though PBEsol tested the guest's main structures for a moment. The learned potentials PET-MAD-S 1.6 and PET-OMat-S 1.0 proposed structures and shaped the optimiser's steps, and give none of the values. r²SCAN relaxed them with quicker settings: a coarse 2×2×2 k-mesh, a smearing of 0.2 eV, a cutoff of 400 eV, and softer PAW datasets, some with fewer semicore shells. Those also gave the guest's force constants, by central differences with the host held still. Its final energies are single points at 500 eV, with the recommended or harder datasets, on a 5×5×5 mesh in the coarse mesh's density (Harris's energy), extrapolated from a smearing of 0.1 eV to none. For those each structure was given any symmetry that it had within 0.1 Å, and stretched to those datasets' lattice, which was relaxed at 800 eV. r²SCAN+rVV10, PBEsol and RPBE gave single points at those structures on the coarse mesh, stretched to each one's own lattice (for r²SCAN+rVV10 only to first order, by the pressure), and take r²SCAN's correction for the mesh and its force constants. Each relaxed its own gases and elements.", "search": "Between them the potentials found 16 forms and tried 79 paths. r²SCAN's runs on those that could matter numbered 31 for single points, 1 for relaxations and 2 for searches for saddles. Each new saddle that converged was followed down to its ends. Twenty random cases were searched again, harder and from another seed but with the same potentials. They gave no path that was over 0.02 eV (1%) lower. The guest may push out a host atom that stays near, but the crystal has no other defect. In a real film, grain boundaries are often much faster than the lattice.", "definitions": "A migration barrier is the highest saddle of the lowest path found on which the guest can travel without end in those directions, over its lowest form. Directions are on the conventional cell's three axes. The diffusivity is a lone interstitial's, from harmonic transition-state theory for each hop found, summed over the crystal's network of them. It counts only the guest's own vibrations, and leaves out the host's, tunnelling, recrossing, expansion, melting and changes of phase. The theory fails where a barrier is under a few kT, and an error of 0.1 eV is 0.75 decades at 400 °C. The activation energy and D₀ are those of the tangent to ln D against 1/kT. The permeability is the interstitials' steady flux times a film's thickness, with 1 bar of each named gas on one side and no guest on the other. It assumes a dilute solution, surfaces in equilibrium with the gases, and that no compound of the guest forms, so under a reactive gas it's only a coefficient, to be scaled down to the guest's real activity. A relaxation volume is the defect's swelling of the crystal at a fixed shape: the rise in the cell's pressure times its volume, over the bulk modulus for an even scaling of the perfect crystal. A free crystal's can differ much where the crystal is anisotropic or its atoms shift under pressure, and a small one even in sign. The strain energy is roughly what the even swelling would release, and hasn't been taken off.", "known_errors": "We found no sound measurement for this sort of guest and host, so these values are unchecked. In tests, a still finer mesh moved barriers by up to 0.04 eV (3%) in eight cases, harder datasets at 600 eV by up to 0.01 eV (1%) in six, and a self-consistent density by as much in five. The fine mesh's own correction can be 0.2 eV (about 10%), so the path that the coarse one chose may not be quite the lowest. The cell's size wasn't tested. Relaxation volumes come from the coarse mesh, and were up to 12% off for five interstitials, and probably about 20% for copper's vacancy, though one doubtful test gave 50%. A hop that seemed to lie well under the highest had only one single point, which can miss its top.", "host": {"name": "TiSi", "structure": "FeB type", "space_group": "Pnma (62)", "r²SCAN lattice constants, Å": [6.513, 3.634, 4.994], "r²SCAN bulk modulus, under a uniform stretch with no relaxation, GPa": 155, "supercell": "96 sites, about 12 Å or more from their images", "formation energy, eV per atom": {"r²SCAN": -0.8, "r²SCAN+rVV10": -0.82, "PBEsol": -0.85, "RPBE": -0.74}, "r²SCAN mean Bader charges, e": {"Ti": 1.23, "Si": -1.23}}, "traps": "In r²SCAN, the Si vacancy binds this guest by 5.55 eV. In r²SCAN, the Ti vacancy binds this guest by 3.04 eV. That vacancy isn't a plain one: with the guest a host atom leaves its site. With vacancies in equilibrium, r²SCAN has at most about 10^-21 of the guests as interstitials at 400 °C. So a measured diffusivity would be that much lower, unless the guest moves faster with vacancies, which wasn't calculated. Such traps lower the effective diffusivity, but not the steady permeation by interstitials.", "values": {"migration barrier along [0 1 0], eV": {"static": {"r²SCAN": 1.47, "r²SCAN+rVV10": 1.5, "PBEsol": 1.58, "RPBE": 1.42}, "with zero-point energies": {"r²SCAN": 1.46, "r²SCAN+rVV10": 1.49, "PBEsol": 1.57, "RPBE": 1.41}}, "migration barrier in all three dimensions, eV": {"static": {"r²SCAN": 2.24, "r²SCAN+rVV10": 2.28, "PBEsol": 2.3, "RPBE": 2.11}, "with zero-point energies": {"r²SCAN": 2.22, "r²SCAN+rVV10": 2.27, "PBEsol": 2.28, "RPBE": 2.1}}, "agreement": "r²SCAN, r²SCAN+rVV10, PBEsol and RPBE put the lowest static barrier from 1.42 to 1.58 eV, a spread of 11% of r²SCAN's value.", "diffusivity in the fastest direction": {"direction, in r²SCAN at 400 °C": "along [0 1 0]", "log₁₀ D, with D in m²/s": {"100 °C": {"r²SCAN": -26.2, "r²SCAN+rVV10": -26.6, "PBEsol": -27.7, "RPBE": -25.5}, "400 °C": {"r²SCAN": -17.3, "r²SCAN+rVV10": -17.6, "PBEsol": -18.1, "RPBE": -16.9}, "800 °C": {"r²SCAN": -13.2, "r²SCAN+rVV10": -13.4, "PBEsol": -13.7, "RPBE": -13.0}}, "activation energy at 400 °C, eV": {"r²SCAN": 1.47, "r²SCAN+rVV10": 1.5, "PBEsol": 1.58, "RPBE": 1.42}, "log₁₀ D₀ at 400 °C, with D₀ in m²/s": {"r²SCAN": -6.3, "r²SCAN+rVV10": -6.3, "PBEsol": -6.3, "RPBE": -6.3}}, "diffusivity in the slowest direction": {"direction, in r²SCAN at 400 °C": "along [0 0 1]", "log₁₀ D, with D in m²/s": {"100 °C": {"r²SCAN": -36.3, "r²SCAN+rVV10": -36.8, "PBEsol": -37.1, "RPBE": -34.5}, "400 °C": {"r²SCAN": -22.8, "r²SCAN+rVV10": -23.1, "PBEsol": -23.2, "RPBE": -21.8}, "800 °C": {"r²SCAN": -16.6, "r²SCAN+rVV10": -16.8, "PBEsol": -16.8, "RPBE": -16.0}}, "activation energy at 400 °C, eV": {"r²SCAN": 2.24, "r²SCAN+rVV10": 2.28, "PBEsol": 2.3, "RPBE": 2.11}, "log₁₀ D₀ at 400 °C, with D₀ in m²/s": {"r²SCAN": -6.1, "r²SCAN+rVV10": -6.1, "PBEsol": -6.1, "RPBE": -6.1}}, "log₁₀ of the permeability in the fastest direction, in atoms m⁻¹ s⁻¹": {"under S₂": {"100 °C": {"r²SCAN": -36.0, "r²SCAN+rVV10": -34.1, "PBEsol": -28.6, "RPBE": -35.5}, "400 °C": {"r²SCAN": -12.3, "r²SCAN+rVV10": -11.2, "PBEsol": -8.2, "RPBE": -12.0}, "800 °C": {"r²SCAN": -1.3, "r²SCAN+rVV10": -0.6, "PBEsol": 1.3, "RPBE": -1.1}}, "under H₂S and H₂": {"100 °C": {"r²SCAN": -44.0, "r²SCAN+rVV10": -41.9, "PBEsol": -38.5, "RPBE": -42.8}, "400 °C": {"r²SCAN": -15.7, "r²SCAN+rVV10": -14.6, "PBEsol": -12.7, "RPBE": -15.1}, "800 °C": {"r²SCAN": -2.5, "r²SCAN+rVV10": -1.8, "PBEsol": -0.6, "RPBE": -2.1}}}}, "the lowest form, in r²SCAN": {"form": "The guest lies 1.96 Å from the nearest site, which is one of Ti.", "guest's nearest atoms' distances, Å": {"Ti": [2.23, 2.23, 2.28, 2.28], "Si": [2.44, 2.44, 2.53, 2.58]}, "guest's Bader charge, e": -1.48, "guest's Bader volume, Å³": 15.4, "quanta of the guest's vibrations, meV": [37, 43, 54], "relaxation volume, Å³": 18.1, "strain energy of the fixed cell, eV": 0.11, "atoms around the guest (x y z from it, Å)": "Ti 2.21 0.00 0.26; Ti -1.56 0.00 1.61; Ti -0.41 1.97 -1.09; Ti -0.41 -1.97 -1.09; Si 0.55 1.86 1.47; Si 0.55 -1.86 1.47; Si 1.11 0.00 -2.27; Si -2.30 0.00 -1.17; Si 1.11 0.00 2.89; Si -2.81 1.84 0.32; Si -2.81 -1.84 0.32"}, "the highest saddle for travel along [0 1 0], in r²SCAN": {"on a hop in which": "the guest moves 2.54 Å", "form": "The guest lies 1.49 Å from the nearest site, which is one of Ti.", "guest's nearest atoms' distances, Å": {"Si": [2.08, 2.53], "Ti": [2.13, 2.18, 2.51]}, "guest's Bader charge, e": -1.53, "guest's Bader volume, Å³": 17.3, "quanta of the guest's vibrations across the path, meV": [41, 70], "relaxation volume, Å³": 22.5, "strain energy of the fixed cell, eV": 0.17, "atoms around the guest (x y z from it, Å)": "Si 0.04 0.84 1.90; Ti -1.24 0.90 -1.49; Ti 1.72 -1.27 0.43; Ti -1.78 -1.03 1.45; Si 0.59 -1.07 -2.21; Ti 1.38 2.39 0.31; Ti -0.86 -2.89 -0.99; Si -2.78 -1.11 -1.12; Si 0.01 -2.92 1.46; Si 0.65 -1.14 2.99; Ti 2.45 0.71 -2.23; Si -3.29 0.77 0.33; Si 0.60 2.54 -2.18; Si 3.34 0.72 0.39"}, "the highest saddle for travel in all three dimensions, in r²SCAN": {"on a hop in which": "the guest moves 2.81 Å", "form": "The guest lies 1.56 Å from the nearest site, which is one of Si.", "guest's nearest atoms' distances, Å": {"Si": [2.07, 2.3], "Ti": [2.17, 2.19, 2.45]}, "guest's Bader charge, e": -1.66, "guest's Bader volume, Å³": 17.4, "quanta of the guest's vibrations across the path, meV": [48, 61], "relaxation volume, Å³": 23.7, "strain energy of the fixed cell, eV": 0.19, "atoms around the guest (x y z from it, Å)": "Si 1.69 0.67 0.99; Ti 0.33 0.64 -2.05; Ti -0.74 -1.77 1.06; Si -2.22 0.51 -0.32; Ti -0.47 2.27 0.78; Si -1.49 -1.38 -1.78; Ti 2.67 -1.28 -0.41; Si 1.86 -1.35 2.25; Si -1.48 2.37 -1.80; Ti 0.46 0.50 3.37"}, "path": {"about": "These hops can be repeated without end, with any steps between forms that differ by under 0.35 Å, which are taken to have no barrier and aren't listed. Energies here are r²SCAN's with the quicker settings, which can be 0.1 eV or more off, over form A, which is the lowest. A form with no energy wasn't fully relaxed in DFT, and its shape may be a learned potential's.", "forms": {"A": {"energy, eV": 0.0, "form": "The guest lies 1.96 Å from the nearest site, which is one of Ti.", "guest's nearest atoms' distances, Å": {"Ti": [2.23, 2.23, 2.28, 2.28], "Si": [2.44, 2.44, 2.53, 2.58]}}}, "hops": [{"from": "A", "to": "A", "in which": "the guest moves 2.54 Å", "top, eV": 1.48}]}, "run_times": ["a perfect crystal, relaxed in r²SCAN in VASP, 4 runs (2 to 8 atoms): 74 to 1,187 s each on 32 vCPUs (AMD EPYC, Intel Xeon).", "a perfect crystal, relaxed in PBEsol in VASP, 3 runs (2 to 8 atoms): 35 to 664 s each on 32 vCPUs (AMD EPYC).", "a perfect crystal, relaxed in RPBE in VASP, 3 runs (2 to 8 atoms): 33 to 858 s each on 32 vCPUs (AMD EPYC, Intel Xeon).", "a perfect crystal, relaxed in r²SCAN+rVV10 in VASP, 3 runs (2 to 8 atoms): 77 to 810 s each on 32 vCPUs (AMD EPYC, Intel Xeon).", "a reference gas, relaxed in r²SCAN in VASP, with its vibrations, 3 runs (2 to 3 atoms): 197 to 384 s each on 16 vCPUs (AMD EPYC).", "a reference gas, relaxed in PBEsol in VASP, with its vibrations, 3 runs (2 to 3 atoms): 159 to 232 s each on 16 vCPUs (AMD EPYC).", "a reference gas, relaxed in RPBE in VASP, with its vibrations, 3 runs (2 to 3 atoms): 90 to 222 s each on 16 vCPUs (AMD EPYC, Intel Xeon).", "a reference gas, relaxed in r²SCAN+rVV10 in VASP, with its vibrations, 3 runs (2 to 3 atoms): 550 to 1,131 s each on 16 vCPUs (AMD EPYC, Intel Xeon).", "single points in r²SCAN and r²SCAN+rVV10 in VASP, with Bader charges by critic2, and r²SCAN's levels on the fine mesh, 4 runs (96 to 97 atoms): 2,287 to 7,220 s each on 32 vCPUs (AMD EPYC, Intel Xeon).", "a PBEsol single point in VASP, on the coarse mesh, 4 runs (96 to 97 atoms): 479 to 588 s each on 16 vCPUs (AMD EPYC, Intel Xeon).", "a RPBE single point in VASP, on the coarse mesh, 4 runs (96 to 97 atoms): 429 to 768 s each on 16 vCPUs (AMD EPYC, Intel Xeon).", "a search for forms and paths with the learned potential PET-MAD-S 1.6, which only proposes structures (97 atoms): 685 s on 8 vCPUs (AMD EPYC).", "a search for forms and paths with the learned potential PET-OMat-S 1.0, which only proposes structures (97 atoms): 491 s on 8 vCPUs (AMD EPYC).", "the choice of the next runs, with any further paths from the learned potential PET-MAD-S 1.6, 5 runs: 1 to 2 s each on 4 vCPUs (AMD EPYC, Intel Xeon).", "a r²SCAN single point in VASP, to screen a proposed structure, 31 runs (97 atoms): 389 to 892 s each on 16 vCPUs (AMD EPYC, Intel Xeon).", "a r²SCAN relaxation in VASP, with the guest's force constants (97 atoms): 1,980 s on 32 vCPUs (Intel Xeon).", "a r²SCAN search for a saddle in VASP, with the guest's force constants and a descent to its ends, 2 runs (97 atoms): 6,999 to 7,358 s each on 32 vCPUs (AMD EPYC).", "PBEsol single points in VASP, with and without spin, 2 runs (97 atoms): 1,238 to 1,575 s each on 16 vCPUs (AMD EPYC, Intel Xeon)."]}